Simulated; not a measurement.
{"material": "P-6m2 WN(10-10) on C2/m Sb₂AsS₂(20-1)", "family": "metals on semiconductors and insulators", "design": {"substrate": "Sb2AsS2", "film": "WN", "fit": 1}, "method": "One abrupt interface between two stoichiometric slabs in vacuum, at 0 K, with the film strained to the substrate. Indices are on the axes of each space group's standard setting. Each crystal was relaxed beforehand in r²SCAN+rVV10 in VASP. The learned potential PET-MAD ranked its faces and endings, and with D3 chose the arrangement, and but for magnetic metals and some other magnets set the film's thinning and inner displacements and each slab's far face, which DFT holds as they are. r²SCAN+rVV10 in our DFT code (PAW, 480 eV, dipole correction) relaxed up to 6 Å on each side of the interface, and the same atoms of each slab alone, for up to three pairs of endings. The values are those of the pair with the highest work of separation less the cost of its two cuts, which is the potential's less what the bare slabs gain in DFT. Band edges are those of the unstrained bulk crystals in HSE06, plus any spin–orbit shift from r²SCAN in VASP, lined up by the atoms' potentials in each slab's middle, and followed to the interface along any field there.", "check_against_measurements": {"summary": "The barriers were compared with published measurements on 249 pairs, whatever face was measured and with a pair's two barriers related by its measured gap, and were 0.45 eV off for electrons and 0.53 for holes (root mean square), with the largest misses on wide gaps. Their differences between two substrates under one metal beat predicting none, though for electrons only narrowly without the gaps of over 5 eV, but those between two metals on one substrate didn't: they were 0.44 eV off against 0.38, though 70% of those measured at 0.2 eV or more had the right sign. The works were compared with those of 62 pairs, mostly from liquid drops on ceramics or glass and then raised by 28% (the median by which the solid metals' calculated surface energies exceed their liquids' measured surface tensions), and were 0.76 J/m² too high on average, most of all on nitrides, SiC and diamond, and their differences were worse than predicting none (1.04 against 0.54 J/m²). The dipole is unchecked. Where two metals' barriers were calculated to differ by 0.65 eV or more, the measured difference was typically a third of that, so a ranking of metals is the calculation's, and may not hold in real contacts. The 25 electron barriers that were calculated at 0.6 eV or less, with 1.5 eV or more for holes, were 0.5 eV too low on average. About a fifth of the library was added after this comparison: most of its magnets, ordered alloys and semimetals, every crystal of over 24 atoms, and those with Pr, Nd or a noble gas. Eleven electron barriers with those metals, seven of them Cr's, were then 0.77 eV off, or 0.43 without Cr on BN, which was 2.2 eV too low. Three more were stopped unfinished.", "properties": {"electron barrier": {"bar": "missed, with an error in a change of substrate of 0.63 eV, against a bar of 0.40 and 1.31 for predicting no change", "least_change_taken_as_resolved": "0.65 eV"}, "hole barrier": {"bar": "missed, with an error in a change of substrate of 0.80 eV, against a bar of 0.40 and 1.71 for predicting no change", "least_change_taken_as_resolved": "0.8 eV"}}, "failed": {"a barrier's change between two metals on one substrate": "an error of 0.44 eV, against a bar of 0.40 and 0.38 for predicting no change", "work of separation": "an error in a change of 1.04 J/m², against a bar of 0.45 and 0.54 for predicting no change"}}, "known_limit": "Against measurements of liquid metals on crystals with a gap, this method's works of separation did worse than predicting no change. They are those of ideal, clean faces, and can be many times the measured ones, above all on diamond, SiC and nitrides. Our DFT code often warns that a k-mesh, which is shifted off Γ, lacks the crystal's symmetry. For 107 bulk crystals with that warning, the HSE06 gaps were within 0.1 eV of VASP's. Its effect on the slabs is untested.", "warnings": ["Nothing tests whether the two crystals would react, or whether this interface could be grown. Other faces, endings or oxygen contents can give very different values."], "caution": "Some of these results are doubtful; see the notes after them.", "substrate": {"formula": "Sb2AsS2", "space_group": "C2/m", "lattice_lengths_A": [10.871, 3.943, 12.561], "face": "(20-1)", "cells_in_the_ending": 1, "outer_planes_before_relaxing": "Sb₂AsS, S at 0.5 Å, SbAsS₂ at 2.6 Å, Sb at 2.9 Å", "hse06_gap_eV": 0.61, "r2scan_rvv10_gap_without_spin_orbit_coupling_eV": 0.35, "spin_orbit_coupling_included": true, "bare_ionisation_energy_eV": 4.53, "bare_electron_affinity_eV": 3.92}, "film": {"formula": "WN", "space_group": "P-6m2", "lattice_lengths_A": [2.845, 2.845, 2.888], "face": "(10-10)", "cells_in_the_ending": 1, "outer_planes_before_relaxing": "N, W at 0.8 Å, N at 2.5 Å", "note": "The lattice lengths are the unstrained crystal's, and the bare levels the strained film's.", "bare_work_function_eV": 5.27}, "fit": "11 cells of WN(10-10) on 2 of Sb₂AsS₂(20-1), with [1-21-3] along [010], in 90.2 Å² and 210 atoms; the film is strained by +4.6% and −4.5% in the plane and +0.3% along its normal", "values": {"electron_barrier_eV": 0.62, "hole_barrier_eV": -0.01, "work_of_separation_J_per_m2": 0.55, "shortest_distance_across_A": 2.99, "interface_dipole_eV": 0.73}, "standard_errors": {"electron_barrier_eV": 0.2, "hole_barrier_eV": 0.2, "interface_dipole_eV": 0.2}, "definitions": {"electron_barrier_eV": "The substrate's conduction edge less the Fermi level.", "hole_barrier_eV": "The Fermi level less the substrate's valence edge.", "work_of_separation_J_per_m2": "The energy to part the interface into two relaxed slabs, with the film still strained.", "shortest_distance_across_A": "The shortest distance between an atom of the substrate and one of the film.", "interface_dipole_eV": "How far joining raises the film's levels against the substrate's, from where a common vacuum level puts them.", "standard_errors": "Rough allowances for tied endings, a field in a slab, charge in r²SCAN's bands or a semimetal's gap on the k-mesh. They aren't statistical, and leave out the method's own error."}, "search": ["the learned potential PET-MAD, with D3's dispersion, relaxed 32 placings, and has a work of separation of 0.49 J/m² for this one", "Sb₂AsS₂ ends, before relaxing and in one cell of its face, in Sb₂AsS, S at 0.5 Å, SbAsS₂ at 2.6 Å, Sb at 2.9 Å", "WN ends, before relaxing and in one cell of its face, in N, W at 0.8 Å, N at 2.5 Å"], "other_endings": [], "bonding": "shortest distance across 2.99 Å (N–Sb, the film's atom first); contacts within 1.17 times their covalent radii and 0.7 Å of both atoms' shortest: W–Sb 2.2 per nm² at 3.37–3.51 Å", "structure": {"cell_A": [[3.943, 0.0, 0.0], [0.0, 22.874, 0.0], [0.0, 0.0, 51.2]], "symbols": "Sb S As Sb S S Sb As S Sb Sb S As Sb S S Sb As S Sb Sb S As Sb S S Sb As S Sb Sb S As Sb S S Sb As S Sb Sb S As Sb S S Sb As S Sb Sb S As Sb S S Sb As S Sb Sb S As Sb S S Sb As S Sb Sb S As Sb S S Sb As S Sb Sb S As Sb S S Sb As S Sb Sb S As Sb S S Sb As S Sb W N W N W N W N W N W N W N W N W N W N W N W N W N W N W N W N W N W N W N W N W N W N W N W N W N W N W N W N W N W N W N W N W N W N W N W N W N W N W N W N W N W N W N W N W N W N W N W N W N W N W N W N W N W N W N", "substrate_atoms": 100, "positions_from_the_learned_potential_A": [[1.97, 3.24, 6.78], [0.0, 0.34, 6.96], [3.94, 5.05, 6.98], [0.0, 9.79, 6.98], [1.97, 7.94, 7.22], [1.97, 2.51, 9.13], [3.94, 0.66, 9.37], [3.94, 5.41, 9.37], [0.0, 10.1, 9.4], [1.97, 7.23, 9.6], [0.0, 3.34, 12.15], [1.97, 0.44, 12.39], [1.97, 5.16, 12.4], [1.97, 9.87, 12.41], [3.94, 8.03, 12.67], [3.94, 2.62, 14.55], [1.97, 0.78, 14.81], [1.97, 5.49, 14.82], [1.97, 10.21, 14.83], [3.94, 7.31, 15.07], [1.97, 3.45, 17.59], [0.0, 0.55, 17.83], [3.94, 5.27, 17.84], [3.94, 9.98, 17.84], [1.97, 8.14, 18.1], [1.97, 2.74, 19.99], [3.94, 0.89, 20.25], [3.94, 5.6, 20.25], [3.94, 10.32, 20.26], [1.97, 7.43, 20.5], [0.0, 3.56, 23.02], [1.97, 0.66, 23.26], [1.97, 5.38, 23.27], [1.97, 10.1, 23.28], [3.94, 8.25, 23.54], [3.94, 2.85, 25.42], [1.97, 1.0, 25.68], [1.97, 5.72, 25.69], [1.97, 10.43, 25.7], [3.94, 7.54, 25.94], [2.0, 3.64, 28.52], [0.1, 0.89, 28.73], [0.02, 5.46, 28.72], [3.81, 10.18, 28.66], [1.9, 8.32, 28.87], [2.07, 3.02, 30.93], [0.18, 1.16, 31.18], [3.92, 5.85, 31.11], [3.84, 10.44, 31.09], [1.95, 7.65, 31.27], [3.94, 14.67, 6.78], [1.97, 11.78, 6.96], [1.97, 16.48, 6.98], [1.97, 21.23, 6.98], [0.0, 19.38, 7.22], [0.0, 13.94, 9.13], [1.97, 12.09, 9.37], [1.97, 16.85, 9.37], [1.98, 21.53, 9.4], [3.94, 18.67, 9.6], [1.97, 14.77, 12.15], [0.0, 11.88, 12.39], [3.94, 16.59, 12.4], [3.94, 21.31, 12.41], [1.97, 19.46, 12.67], [1.97, 14.06, 14.55], [3.94, 12.22, 14.81], [3.94, 16.93, 14.82], [3.94, 21.65, 14.83], [1.97, 18.75, 15.07], [0.0, 14.88, 17.59], [1.97, 11.99, 17.83], [1.97, 16.71, 17.84], [1.97, 21.42, 17.84], [3.94, 19.57, 18.1], [3.94, 14.17, 19.99], [1.97, 12.33, 20.25], [1.97, 17.04, 20.25], [1.97, 21.76, 20.26], [3.94, 18.86, 20.5], [1.97, 15.0, 23.02], [0.0, 12.1, 23.26], [3.94, 16.82, 23.27], [3.94, 21.53, 23.28], [1.97, 19.69, 23.54], [1.97, 14.29, 25.42], [3.94, 12.44, 25.68], [3.94, 17.15, 25.69], [3.94, 21.87, 25.7], [1.97, 18.98, 25.94], [3.94, 15.02, 28.53], [1.88, 12.17, 28.69], [1.98, 16.86, 28.69], [2.15, 21.78, 28.7], [0.09, 19.9, 28.85], [3.85, 14.3, 30.91], [1.77, 12.42, 31.14], [2.03, 17.32, 31.07], [2.09, 22.07, 31.12], [0.1, 19.16, 31.22], [1.77, 7.8, 44.42], [3.74, 7.8, 43.69], [2.67, 8.84, 42.05], [0.7, 8.83, 41.19], [1.78, 7.79, 39.57], [3.75, 7.79, 38.73], [2.68, 8.84, 37.08], [0.71, 8.84, 36.3], [1.79, 7.8, 34.65], [3.76, 7.8, 33.96], [3.56, 9.88, 44.42], [1.59, 9.88, 43.69], [0.52, 10.91, 42.05], [2.49, 10.91, 41.19], [3.57, 9.87, 39.57], [1.6, 9.87, 38.73], [0.53, 10.91, 37.09], [2.5, 10.92, 36.3], [3.59, 9.88, 34.65], [1.61, 9.89, 33.96], [3.2, 14.04, 44.42], [1.23, 14.04, 43.69], [0.16, 15.07, 42.05], [2.13, 15.07, 41.19], [3.21, 14.03, 39.57], [1.24, 14.03, 38.73], [0.17, 15.07, 37.09], [2.14, 15.07, 36.31], [3.23, 14.04, 34.66], [1.26, 14.03, 33.96], [1.41, 11.96, 44.42], [3.39, 11.96, 43.69], [2.32, 12.99, 42.05], [0.34, 12.99, 41.19], [1.42, 11.95, 39.57], [3.39, 11.95, 38.73], [2.32, 12.99, 37.09], [0.35, 12.99, 36.3], [1.44, 11.95, 34.66], [3.41, 11.97, 33.96], [2.85, 18.2, 44.42], [0.88, 18.19, 43.69], [3.75, 19.23, 42.05], [1.78, 19.23, 41.19], [2.85, 18.19, 39.57], [0.88, 18.19, 38.73], [3.74, 19.23, 37.1], [1.77, 19.23, 36.31], [2.85, 18.18, 34.68], [0.87, 18.19, 33.97], [1.05, 16.12, 44.42], [3.03, 16.11, 43.69], [1.96, 17.15, 42.05], [3.93, 17.15, 41.19], [1.06, 16.11, 39.57], [3.03, 16.11, 38.73], [1.95, 17.15, 37.1], [3.92, 17.15, 36.31], [1.07, 16.1, 34.66], [3.05, 16.1, 33.97], [2.49, 22.36, 44.42], [0.52, 22.35, 43.69], [3.39, 0.52, 42.05], [1.42, 0.52, 41.19], [2.49, 22.35, 39.57], [0.52, 22.35, 38.73], [3.38, 0.52, 37.09], [1.4, 0.52, 36.3], [2.48, 22.34, 34.66], [0.51, 22.34, 33.96], [0.7, 20.28, 44.42], [2.67, 20.27, 43.69], [1.6, 21.31, 42.05], [3.57, 21.31, 41.19], [0.7, 20.27, 39.57], [2.67, 20.27, 38.73], [1.59, 21.31, 37.09], [3.56, 21.32, 36.31], [0.7, 20.27, 34.66], [2.66, 20.26, 33.97], [2.13, 3.64, 44.42], [0.16, 3.64, 43.69], [3.03, 4.68, 42.05], [1.06, 4.68, 41.19], [2.14, 3.64, 39.57], [0.16, 3.63, 38.73], [3.03, 4.68, 37.08], [1.05, 4.68, 36.29], [2.14, 3.63, 34.64], [0.17, 3.62, 33.94], [0.34, 1.56, 44.42], [2.31, 1.56, 43.69], [1.24, 2.6, 42.05], [3.21, 2.6, 41.19], [0.34, 1.56, 39.57], [2.31, 1.55, 38.73], [1.23, 2.6, 37.08], [3.2, 2.59, 36.29], [0.34, 1.55, 34.65], [2.31, 1.54, 33.94], [3.92, 5.72, 44.42], [1.95, 5.72, 43.69], [0.88, 6.76, 42.05], [2.85, 6.75, 41.19], [3.93, 5.72, 39.57], [1.96, 5.71, 38.73], [0.88, 6.76, 37.08], [2.85, 6.76, 36.29], [3.94, 5.71, 34.64], [1.97, 5.71, 33.95]], "relaxed_positions_A": [[1.97, 3.24, 6.78], [0.0, 0.34, 6.96], [3.94, 5.05, 6.98], [0.0, 9.79, 6.98], [1.97, 7.94, 7.22], [1.97, 2.51, 9.13], [3.94, 0.66, 9.37], [3.94, 5.41, 9.37], [0.0, 10.1, 9.4], [1.97, 7.23, 9.6], [0.0, 3.34, 12.15], [1.97, 0.44, 12.39], [1.97, 5.16, 12.4], [1.97, 9.87, 12.41], [3.94, 8.03, 12.67], [3.94, 2.62, 14.55], [1.97, 0.78, 14.81], [1.97, 5.49, 14.82], [1.97, 10.21, 14.83], [3.94, 7.31, 15.07], [1.97, 3.45, 17.59], [0.0, 0.55, 17.83], [3.94, 5.27, 17.84], [3.94, 9.98, 17.84], [1.97, 8.14, 18.1], [1.97, 2.74, 19.99], [3.94, 0.89, 20.25], [3.94, 5.6, 20.25], [3.94, 10.32, 20.26], [1.97, 7.43, 20.5], [0.0, 3.56, 23.02], [1.97, 0.66, 23.26], [1.97, 5.38, 23.27], [1.97, 10.1, 23.28], [3.94, 8.25, 23.54], [3.94, 2.85, 25.42], [1.97, 1.0, 25.68], [1.97, 5.72, 25.69], [1.97, 10.43, 25.7], [3.94, 7.54, 25.94], [2.0, 3.68, 28.5], [0.09, 0.88, 28.74], [0.01, 5.49, 28.72], [3.77, 10.19, 28.68], [1.89, 8.33, 28.92], [2.07, 3.02, 30.91], [0.2, 1.16, 31.18], [3.92, 5.79, 31.14], [3.83, 10.44, 31.11], [1.94, 7.61, 31.29], [3.94, 14.67, 6.78], [1.97, 11.78, 6.96], [1.97, 16.48, 6.98], [1.97, 21.23, 6.98], [0.0, 19.38, 7.22], [0.0, 13.94, 9.13], [1.97, 12.09, 9.37], [1.97, 16.85, 9.37], [1.98, 21.53, 9.4], [3.94, 18.67, 9.6], [1.97, 14.77, 12.15], [0.0, 11.88, 12.39], [3.94, 16.59, 12.4], [3.94, 21.31, 12.41], [1.97, 19.46, 12.67], [1.97, 14.06, 14.55], [3.94, 12.22, 14.81], [3.94, 16.93, 14.82], [3.94, 21.65, 14.83], [1.97, 18.75, 15.07], [0.0, 14.88, 17.59], [1.97, 11.99, 17.83], [1.97, 16.71, 17.84], [1.97, 21.42, 17.84], [3.94, 19.57, 18.1], [3.94, 14.17, 19.99], [1.97, 12.33, 20.25], [1.97, 17.04, 20.25], [1.97, 21.76, 20.26], [3.94, 18.86, 20.5], [1.97, 15.0, 23.02], [0.0, 12.1, 23.26], [3.94, 16.82, 23.27], [3.94, 21.53, 23.28], [1.97, 19.69, 23.54], [1.97, 14.29, 25.42], [3.94, 12.44, 25.68], [3.94, 17.15, 25.69], [3.94, 21.87, 25.7], [1.97, 18.98, 25.94], [3.95, 15.07, 28.53], [1.89, 12.17, 28.71], [1.99, 16.9, 28.71], [2.17, 21.78, 28.71], [0.09, 19.89, 28.88], [3.85, 14.32, 30.92], [1.76, 12.43, 31.15], [2.03, 17.3, 31.11], [2.09, 22.06, 31.14], [0.1, 19.16, 31.24], [1.77, 7.8, 44.44], [3.74, 7.8, 43.71], [2.67, 8.84, 42.07], [0.7, 8.84, 41.21], [1.78, 7.8, 39.59], [3.75, 7.8, 38.75], [2.68, 8.84, 37.1], [0.71, 8.83, 36.32], [1.78, 7.8, 34.65], [3.76, 7.8, 33.95], [3.56, 9.88, 44.44], [1.59, 9.88, 43.71], [0.52, 10.92, 42.07], [2.49, 10.92, 41.21], [3.57, 9.88, 39.59], [1.6, 9.88, 38.75], [0.53, 10.91, 37.1], [2.5, 10.93, 36.33], [3.58, 9.88, 34.67], [1.61, 9.9, 33.96], [3.2, 14.04, 44.44], [1.23, 14.04, 43.71], [0.16, 15.08, 42.07], [2.13, 15.07, 41.21], [3.21, 14.04, 39.59], [1.24, 14.03, 38.75], [0.17, 15.07, 37.11], [2.15, 15.07, 36.34], [3.23, 14.04, 34.68], [1.25, 14.04, 33.96], [1.41, 11.96, 44.44], [3.38, 11.96, 43.71], [2.31, 13.0, 42.07], [0.34, 13.0, 41.21], [1.42, 11.96, 39.59], [3.39, 11.95, 38.75], [2.33, 12.99, 37.11], [0.35, 12.99, 36.33], [1.43, 11.96, 34.67], [3.41, 11.97, 33.96], [2.85, 18.2, 44.44], [0.87, 18.2, 43.71], [3.75, 19.24, 42.07], [1.78, 19.23, 41.21], [2.85, 18.19, 39.59], [0.88, 18.19, 38.75], [3.73, 19.23, 37.11], [1.76, 19.24, 36.34], [2.84, 18.19, 34.71], [0.87, 18.19, 33.97], [1.05, 16.12, 44.44], [3.03, 16.12, 43.71], [1.96, 17.16, 42.07], [3.93, 17.15, 41.21], [1.06, 16.11, 39.59], [3.03, 16.11, 38.75], [1.96, 17.16, 37.11], [3.94, 17.14, 36.34], [1.07, 16.11, 34.67], [3.05, 16.1, 33.97], [2.49, 22.36, 44.44], [0.52, 22.36, 43.71], [3.39, 0.52, 42.07], [1.42, 0.52, 41.21], [2.49, 22.35, 39.59], [0.52, 22.35, 38.75], [3.38, 0.52, 37.1], [1.4, 0.53, 36.32], [2.48, 22.34, 34.68], [0.51, 22.34, 33.96], [0.69, 20.28, 44.44], [2.67, 20.28, 43.71], [1.6, 21.31, 42.07], [3.57, 21.31, 41.21], [0.7, 20.27, 39.59], [2.67, 20.27, 38.75], [1.59, 21.32, 37.11], [3.56, 21.32, 36.33], [0.68, 20.28, 34.67], [2.64, 20.27, 33.98], [2.13, 3.64, 44.44], [0.16, 3.64, 43.71], [3.03, 4.68, 42.07], [1.06, 4.68, 41.21], [2.13, 3.64, 39.59], [0.16, 3.64, 38.75], [3.03, 4.68, 37.09], [1.06, 4.67, 36.32], [2.13, 3.63, 34.65], [0.16, 3.62, 33.94], [0.34, 1.56, 44.44], [2.31, 1.56, 43.71], [1.24, 2.6, 42.07], [3.21, 2.6, 41.21], [0.34, 1.56, 39.59], [2.31, 1.56, 38.75], [1.24, 2.6, 37.1], [3.21, 2.59, 36.32], [0.33, 1.56, 34.66], [2.3, 1.55, 33.94], [3.92, 5.72, 44.44], [1.95, 5.72, 43.71], [0.88, 6.76, 42.07], [2.85, 6.76, 41.21], [3.93, 5.72, 39.59], [1.95, 5.72, 38.75], [0.88, 6.75, 37.1], [2.85, 6.76, 36.32], [3.93, 5.72, 34.66], [1.96, 5.72, 33.94]], "largest_force_eV_per_A": 0.06}, "notes_on_the_results": {"warnings": ["The Fermi level has reached r²SCAN's own valence band, whose carriers hold it back, so the barriers are less sure. The edges are read just behind the relaxed atoms.", "A negative barrier's size isn't reliable, since the edges were corrected after the charge had settled, and the k-mesh misses the band's extremum. It means that there is little or no barrier, and that the other is about the gap."]}, "run_times": ["structure search with the learned potential PET-MAD and D3 (210 atoms): 578 s on 16 vCPUs (AMD EPYC).", "r²SCAN+rVV10 potentials and edges of a bulk crystal in our DFT code (10 atoms): 7 s on 16 vCPUs (AMD EPYC).", "HSE06 band edges of a bulk crystal in our DFT code (10 atoms): 13 s on 16 vCPUs (AMD EPYC).", "r²SCAN+rVV10 relaxation of a slab in our DFT code, 3 runs (100 to 210 atoms): 131 to 1,610 s each on 16 vCPUs (AMD EPYC, Intel Xeon).", "r²SCAN+rVV10 single point of a slab in our DFT code (210 atoms): 321 s on 60 vCPUs (AMD EPYC).", "r²SCAN+rVV10 single point of a slab in our DFT code, 2 runs (100 to 110 atoms): 130 to 225 s each on 16 vCPUs (AMD EPYC, Intel Xeon)."]}